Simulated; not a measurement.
{"series": "Adsorption of Zr(NMe2)4 on H-ended (100) faces", "what_changes": "the semiconductor", "about": "These values are gathered from the members' own records, and the series may have further members that aren't given here. A pair of members is compared in the methods that have both. The methods disagree on it if two put it in opposite orders, each by more than any stated margin, and it's otherwise too close to tell if one is within that margin. Signs are counted likewise. A percentage is null where the mean size is within the margin. Agreement between methods doesn't show that they're right.", "quantities": [{"quantity": "adsorption energy, in eV", "methods_and_checks": ["Plane-wave PAW DFT, with one adsorbate in a periodic slab's cell. A learned potential proposed the poses, r²SCAN+rVV10 relaxed the best, and the other functionals took its lowest structure, which they relaxed again on metals and left as it was elsewhere, so another form may be lower in them. Each value is for the lowest structure found in which the adsorbate stays whole, counted from the clean slab and the free adsorbate, and is negative for binding. A member that reacted in every start, or in effect in its lowest structure, is missing. Reactions weren't searched for and no barrier was calculated, so a member with no remark on a lower product may be only metastable too. Members can also differ in their cell, as each one's coverage shows, and unlike surfaces in their slab's thickness and in how fully they're ended."], "members": [{"member": "Si(100)-(2×1), with one H on each dimer atom", "note": "0.8 per nm²; no bond to the surface; its class is unchecked against measurements", "r²SCAN+rVV10": -0.67, "rev-vdW-DF2": -0.64, "RPBE-D3": -0.64, "HSE06-D3": -0.82, "ωB97M-V": -0.81}, {"member": "Si₀.₅Ge₀.₅(100)-(2×1), with one H on each dimer atom", "note": "0.8 per nm²; no bond to the surface; its class is unchecked against measurements", "r²SCAN+rVV10": -0.69, "rev-vdW-DF2": -0.62, "RPBE-D3": -0.65, "HSE06-D3": -0.84, "ωB97M-V": -0.81}, {"member": "Ge(100)-(2×1), with one H on each dimer atom", "note": "0.8 per nm²; no bond to the surface; its class is unchecked against measurements", "r²SCAN+rVV10": -0.71, "rev-vdW-DF2": -0.6, "RPBE-D3": -0.65, "HSE06-D3": -0.86, "ωB97M-V": -0.82}], "agreement": {"margin": 0.05, "all methods": {"on_each_member's_sign": {"agree": 3, "disagree": 0}, "on_each_pair's_order": {"agree": 0, "disagree": 0, "too_close_to_tell": 3}}, "rev-vdW-DF2 against r²SCAN+rVV10": {"on_each_member's_sign": {"agree": 3, "disagree": 0}, "on_each_pair's_order": {"agree": 0, "disagree": 0, "too_close_to_tell": 3}, "mean_difference": 0.07, "mean_absolute_difference_as_percent_of_the_mean_size": 10.1, "mean_absolute_difference_in_changes_between_members_as_percent_of_their_mean_size": null}, "RPBE-D3 against r²SCAN+rVV10": {"on_each_member's_sign": {"agree": 3, "disagree": 0}, "on_each_pair's_order": {"agree": 0, "disagree": 0, "too_close_to_tell": 3}, "mean_difference": 0.0433, "mean_absolute_difference_as_percent_of_the_mean_size": 6.3, "mean_absolute_difference_in_changes_between_members_as_percent_of_their_mean_size": null}, "HSE06-D3 against r²SCAN+rVV10": {"on_each_member's_sign": {"agree": 3, "disagree": 0}, "on_each_pair's_order": {"agree": 0, "disagree": 0, "too_close_to_tell": 3}, "mean_difference": -0.15, "mean_absolute_difference_as_percent_of_the_mean_size": 21.7, "mean_absolute_difference_in_changes_between_members_as_percent_of_their_mean_size": null}, "ωB97M-V against r²SCAN+rVV10": {"on_each_member's_sign": {"agree": 3, "disagree": 0}, "on_each_pair's_order": {"agree": 0, "disagree": 0, "too_close_to_tell": 3}, "mean_difference": -0.123, "mean_absolute_difference_as_percent_of_the_mean_size": 17.9, "mean_absolute_difference_in_changes_between_members_as_percent_of_their_mean_size": null}}}]}